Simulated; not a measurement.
{"property": "how strain changes a point defect's energies", "host": "4H-SiC", "formula": "SiC", "defect": "B on a site of C paired with Sc on a site of Si", "symbol": "B_C–Sc_Si", "method": "Plane-wave PAW DFT, in a supercell of 400 sites with one k-point at Γ, Gaussian smearing of 0.01 eV and no symmetry, at 0 K and without vibrations, dispersion or spin–orbit coupling. Each charge starts from its own lowest site, structure and spin, which a search of many sites, rebonded shapes and random moves had found in r²SCAN and HSE06, without strain and with an older build. HSE06 relaxed the atoms to 0.005 eV/Å without strain, and to 0.01 at each strain of the series. DD-r²SCAN and r²SCAN each moved the atoms again, without strain. Each method has its own lattice and elastic constants, and its cutoff's middle is 390 eV in HSE06, 450 eV in DD-r²SCAN and 450 eV in r²SCAN. DD-r²SCAN is a dielectric-dependent global hybrid on r²SCAN, whose 15.1% of exact exchange is the inverse of r²SCAN's optical permittivity. G₀W₀ gives only the slope of the host's gap, on r²SCAN's orbitals and lattice and among 6×6×2 k-points. Each relaxed cell was searched for lower electronic states, with an open shell's net spin held. A strained one starts from the unstrained structure and magnetic order, so another form may come lower under strain. Dipoles come from the stress less the perfect supercell's, averaged over the defect's own symmetry. Charged formation energies have Kumagai and Oba's correction, with r²SCAN's static permittivity and its slope in the strain. Their dipoles take the band edge's own slope, in place of the program's estimated offset.", "known_error": "Against measurements, and as a share of their mean size, HSE06 missed the volumes of 12 dopants in Si, Ge, GaAs and diamond by 20% on average, the pressure shifts of 16 levels in Si, Ge, GaAs and InP by 19%, and the traceless dipoles of 6 defects in Si and diamond by 26%, with every clear sign right. Most of those levels' shifts are largely the band's own. No other host was checked, and so no oxide or nitride.", "definitions": "Strain and stress are positive in tension. The conventional cell's a lies along x and its b in the plane of x and y, and tensors are listed as xx, yy, zz, yz, xz and xy. The elastic dipole is minus the formation energy's slope in the strain, with the atoms' chemical potentials fixed. The relaxation volume is that energy's slope in the pressure, where 1 Å³ is 6.24 meV/GPa. It's the crystal's change of volume at a fixed number of sites. An atom's listed neighbours are only its nearest, and may leave out bonds that are over about a tenth longer. A charged defect's values depend on where its electrons go, and have the Fermi level tied to the valence band's top unless they name the conduction band. Where a strain splits either edge, dipoles and slopes take its mean, while the series takes the highest valence state and the lowest conduction one. Under biaxial strain the crystal is a film on the named plane with a free face, and under uniaxial stress a bar along the named direction with free sides, both by linear elasticity. Slopes are for the printed orientation under each equivalent plane or direction. The series takes at each sign the one that lowers the energy most, as if the defect could turn. Each charge is oriented and turned by itself, so the difference of two charges' printed slopes needn't be a level's. The values hold only for the printed form and its copies under the host's symmetry. Any form on an unlike site or along an unlike bond (basal instead of along c, or the reverse) wasn't strained, though it can lie close in energy and have slopes of the other sign.", "notes": ["At the charge -2: In the search this pair lay above its separated parts at every Fermi level, so it isn't bound, and would last only while they can't move.", "By the search it can also take the charge +3, at which it wasn't strained."], "host_crystal": {"space_group": "P6_3mc", "a_b_c_Å": {"HSE06": [3.073, 3.073, 10.056], "DD-r²SCAN": [3.069, 3.069, 10.048], "r²SCAN": [3.078, 3.078, 10.077]}, "volume_per_atom_Å3": {"HSE06": 10.28, "DD-r²SCAN": 10.25, "r²SCAN": 10.33}, "bulk_modulus_GPa": {"HSE06": 233, "DD-r²SCAN": 235, "r²SCAN": 227}, "elastic_constants_in_HSE06_GPa": {"C11": 528, "C12": 115, "C13": 58, "C33": 577, "C44": 171, "C66": 207}, "band_gap_eV": {"HSE06": 3.15, "DD-r²SCAN": 3.51, "r²SCAN": 2.61}, "gap_under_pressure_meV_per_GPa": {"HSE06": 2.4, "DD-r²SCAN": 3.0, "r²SCAN": 2.2, "G₀W₀": 4.4}, "dipole_to_add_per_unit_charge_for_the_conduction_band_in_HSE06_eV": [-2.6, -2.6, 6.7, 0.0, 0.0, 0.0]}, "states": [{"charge": 0, "net_spin_μB": 0, "structure_in_HSE06": {"point_group_within_0.1_Å": "m", "in_words": "One B has 3 Si at 1.92 to 1.97 Å and 1 Sc at 2.23 Å, and lies 0.57 Å from a site of C, which in the perfect crystal has 4 neighbours at a mean 1.88 Å. One Sc has 3 C at 2.11 to 2.17 Å, 1 B at 2.23 Å and 5 Si at 2.98 to 3.04 Å, and lies 0.25 Å from a site of Si, which in the perfect crystal has 4 neighbours at a mean 1.88 Å.", "nearest_atoms_Å": ["Sc 0.00 1.07 0.29", "B 0.00 -1.07 -0.29", "Si -1.68 -1.44 0.56", "Si 1.68 -1.44 0.56", "Si 0.00 -0.57 -2.20", "C 1.69 2.22 -0.21", "C -1.69 2.22 -0.21", "C 0.00 1.23 2.45", "Si 1.58 2.16 -2.05", "Si -1.58 2.16 -2.05"]}, "Bader_charges_and_volumes_in_HSE06": "B -2.08 e and 15.8 Å³; Sc +1.77 e and 9.4 Å³; the perfect host's C -2.87 e and 16.3 Å³; the perfect host's Si +2.87 e and 4.3 Å³", "elastic_dipole_eV": {"HSE06": [21.5, 11.2, 17.6, -0.1, 0.0, 0.0], "DD-r²SCAN": [22.0, 11.7, 17.9, -0.1, 0.0, 0.0], "r²SCAN": [21.3, 11.6, 17.2, -0.2, 0.0, 0.0]}, "relaxation_volume_Å3": {"HSE06": 11.5, "DD-r²SCAN": 11.7, "r²SCAN": 11.8}, "slopes_of_the_formation_energy": {"meV_per_%_of_biaxial_strain": {"(0 0 1)": {"HSE06": -291, "DD-r²SCAN": -304, "r²SCAN": -299}}, "meV_per_%_of_strain_under_uniaxial_stress": {"[1 0 0]": {"HSE06": -177, "DD-r²SCAN": -183, "r²SCAN": -178}, "[1 1 0], [0 1 0]": {"HSE06": -84, "DD-r²SCAN": -90, "r²SCAN": -90}}}}, {"charge": -1, "net_spin_μB": 1, "structure_in_HSE06": {"point_group_within_0.04_Å": "m", "in_words": "One B has 3 Si at 1.90 to 1.91 Å and 1 Sc at 2.15 Å, and lies 0.36 Å from a site of C, which in the perfect crystal has 4 neighbours at a mean 1.88 Å. One Sc has 3 C at 2.11 to 2.15 Å, 1 B at 2.15 Å and 3 Si at 3.04 to 3.05 Å, and lies on a site of Si, which in the perfect crystal has 4 neighbours at a mean 1.88 Å. The largest moments, in μB, are 0.37 on B and 0.22 on Sc.", "nearest_atoms_Å": ["Sc 0.00 1.03 0.31", "B 0.00 -1.03 -0.31", "Si -1.63 -1.61 0.47", "Si 1.63 -1.61 0.47", "Si 0.00 -0.70 -2.19", "C 1.73 2.08 -0.28", "C -1.73 2.08 -0.28", "C 0.00 1.07 2.46", "Si 1.58 2.00 -2.10", "Si -1.58 2.00 -2.10"]}, "Bader_charges_and_volumes_in_HSE06": "B -2.41 e and 16.6 Å³; Sc +1.73 e and 9.3 Å³", "elastic_dipole_eV": {"HSE06": [22.9, 14.5, 21.3, -2.0, 0.0, 0.0], "DD-r²SCAN": [23.4, 14.9, 21.6, -2.0, 0.0, 0.0], "r²SCAN": [22.4, 14.1, 20.9, -1.9, 0.0, 0.0]}, "relaxation_volume_Å3": {"HSE06": 13.5, "DD-r²SCAN": 13.6, "r²SCAN": 13.5}, "relaxation_volume_with_the_Fermi_level_at_the_conduction_band_Å3": {"HSE06": 13.1, "DD-r²SCAN": 13.1, "r²SCAN": 13.2}, "slopes_of_the_formation_energy": {"meV_per_%_of_biaxial_strain": {"(0 0 1)": {"HSE06": -332, "DD-r²SCAN": -343, "r²SCAN": -328}}, "meV_per_%_of_strain_under_uniaxial_stress": {"[1 0 0]": {"HSE06": -182, "DD-r²SCAN": -188, "r²SCAN": -181}, "[1 1 0], [0 1 0]": {"HSE06": -106, "DD-r²SCAN": -112, "r²SCAN": -107}}}}, {"charge": -2, "net_spin_μB": 0, "structure_in_HSE06": {"point_group_within_0.1_Å": "3m", "in_words": "One Sc has 3 C at 2.11 Å, 1 B at 2.17 Å and 3 Si at 2.98 Å, and lies 0.18 Å from a site of Si, which in the perfect crystal has 4 neighbours at a mean 1.88 Å. One B has 3 Si at 1.87 Å and 1 Sc at 2.17 Å, and lies on a site of C, which in the perfect crystal has 4 neighbours at a mean 1.88 Å.", "nearest_atoms_Å": ["Sc 0.00 0.00 -1.08", "B 0.00 0.00 1.08", "Si -1.56 -0.90 1.60", "Si 0.00 1.80 1.60", "Si 1.56 -0.90 1.60", "C 0.00 -2.04 -1.62", "C 1.77 1.02 -1.62", "C -1.77 1.02 -1.62", "Si 0.00 -1.84 -3.42", "Si 1.59 0.92 -3.42", "Si -1.59 0.92 -3.42"]}, "Bader_charges_and_volumes_in_HSE06": "Sc +1.72 e and 9.2 Å³; B -2.77 e and 17.6 Å³", "elastic_dipole_eV": {"HSE06": [23.1, 23.1, 17.5, 0.0, 0.0, 0.0], "DD-r²SCAN": [23.6, 23.6, 17.9, 0.0, 0.0, 0.0], "r²SCAN": [22.4, 22.4, 17.2, 0.0, 0.0, 0.0]}, "relaxation_volume_Å3": {"HSE06": 14.6, "DD-r²SCAN": 14.8, "r²SCAN": 14.6}, "relaxation_volume_with_the_Fermi_level_at_the_conduction_band_Å3": {"HSE06": 13.9, "DD-r²SCAN": 13.8, "r²SCAN": 13.9}, "slopes_of_the_formation_energy": {"meV_per_%_of_biaxial_strain": {"(0 0 1)": {"HSE06": -428, "DD-r²SCAN": -440, "r²SCAN": -418}}, "meV_per_%_of_strain_under_uniaxial_stress": {"[1 0 0], [1 1 0], [0 1 0]": {"HSE06": -169, "DD-r²SCAN": -175, "r²SCAN": -167}}}}], "levels": [{"transition": "(0/-1)", "above_the_valence_band_eV": {"HSE06": 1.35, "DD-r²SCAN": 1.37, "r²SCAN": 0.91}, "growth_of_its_distance_from_the_valence_band_meV_per_GPa": {"HSE06": 12, "DD-r²SCAN": 12, "r²SCAN": 11}, "growth_of_its_distance_from_the_conduction_band_meV_per_GPa": {"HSE06": -10, "DD-r²SCAN": -9, "r²SCAN": -8}}, {"transition": "(-1/-2)", "notes": ["These charges' lowest forms are different centres, on unlike sites, along unlike axes or with their parts exchanged. So this level and its shifts hold only if the defect can move from one to the other."], "above_the_valence_band_eV": {"HSE06": 2.42, "DD-r²SCAN": 2.62, "r²SCAN": 2.05}, "growth_of_its_distance_from_the_valence_band_meV_per_GPa": {"HSE06": 7, "DD-r²SCAN": 7, "r²SCAN": 7}, "growth_of_its_distance_from_the_conduction_band_meV_per_GPa": {"HSE06": -5, "DD-r²SCAN": -4, "r²SCAN": -4}}], "agreement_of_the_methods": "Each of the defect's volumes and slopes has 3 methods. Of the 17 that aren't close to zero, they agree on every sign, and their range is a median 4% of the largest size. They agree on the order of the charges' volumes.", "series_in_HSE06": {"hydrostatic_pressure": {"volume_change_%": [-1.5, 0.0, 1.5], "pressure_GPa": [3.6, 0.0, -3.38], "band_gap_eV": [3.154, 3.146, 3.137], "charge_0": {"change_in_formation_energy_meV": [252, 0, -250], "mean_distance_from_B_to_its_3_nearest_Si_Å": [1.929, 1.937, 1.946], "mean_distance_from_Sc_to_its_3_nearest_C_Å": [2.118, 2.127, 2.136]}, "charge_-1": {"change_in_formation_energy_meV": [296, 0, -292], "mean_distance_from_B_to_its_3_nearest_Si_Å": [1.894, 1.903, 1.912], "mean_distance_from_Sc_to_its_3_nearest_C_Å": [2.111, 2.121, 2.131]}, "charge_-2": {"change_in_formation_energy_meV": [321, 0, -317], "mean_distance_from_Sc_to_its_3_nearest_C_Å": [2.101, 2.112, 2.122], "mean_distance_from_B_to_its_3_nearest_Si_Å": [1.862, 1.871, 1.879]}, "(0/-1)_above_the_valence_band_eV": [1.393, 1.349, 1.307], "(-1/-2)_between_different_centres_above_the_valence_band_eV": [2.441, 2.416, 2.391]}, "biaxial_strain_on_(0 0 1)": {"strain_%": [-2.0, -1.0, 0.0, 1.0, 2.0], "stress_GPa": [-13.71, -6.58, 0.0, 6.06, 11.62], "volume_change_per_unit_strain": 1.8, "band_gap_eV": [2.986, 3.073, 3.146, 3.145, 3.042], "rise_of_the_valence_top_beyond_its_mean_slope_meV": [14, 3, 0, 62, 158], "charge_0": {"change_in_formation_energy_meV": [550, 284, 0, -298, -608], "mean_distance_from_B_to_its_3_nearest_Si_Å": [1.922, 1.93, 1.937, 1.946, 1.954], "mean_distance_from_Sc_to_its_3_nearest_C_Å": [2.102, 2.114, 2.127, 2.139, 2.151]}, "charge_-1": {"change_in_formation_energy_meV": [624, 323, 0, -399, -839], "mean_distance_from_B_to_its_3_nearest_Si_Å": [1.887, 1.895, 1.903, 1.912, 1.92], "mean_distance_from_Sc_to_its_3_nearest_C_Å": [2.095, 2.108, 2.121, 2.135, 2.149]}, "charge_-2": {"change_in_formation_energy_meV": [824, 420, 0, -551, -1167], "mean_distance_from_Sc_to_its_3_nearest_C_Å": [2.078, 2.095, 2.112, 2.129, 2.147], "mean_distance_from_B_to_its_3_nearest_Si_Å": [1.84, 1.855, 1.871, 1.886, 1.902]}, "(0/-1)_above_the_valence_band_eV": [1.423, 1.388, 1.349, 1.248, 1.118], "(-1/-2)_between_different_centres_above_the_valence_band_eV": [2.616, 2.513, 2.416, 2.264, 2.088]}, "uniaxial_stress_along_[1 0 0]_unless_another_is_named": {"strain_%": [-1.0, 0.0, 1.0], "stress_GPa": [-5.12, 0.0, 4.87], "volume_change_per_unit_strain": 0.71, "band_gap_eV": [3.04, 3.146, 3.068], "rise_of_the_valence_top_beyond_its_mean_slope_meV": [55, 0, 50], "charge_0": {"direction": ["[1 1 0]", null, "[1 0 0]"], "change_in_formation_energy_meV": [62, 0, -181], "mean_distance_from_B_to_its_3_nearest_Si_Å": [1.936, 1.937, 1.945], "mean_distance_from_Sc_to_its_3_nearest_C_Å": [2.124, 2.127, 2.133]}, "charge_-1": {"direction": ["[1 1 0]", null, "[1 0 0]"], "change_in_formation_energy_meV": [44, 0, -235], "mean_distance_from_B_to_its_3_nearest_Si_Å": [1.902, 1.903, 1.91], "mean_distance_from_Sc_to_its_3_nearest_C_Å": [2.117, 2.121, 2.128]}, "charge_-2": {"change_in_formation_energy_meV": [55, 0, -272], "mean_distance_from_Sc_to_its_3_nearest_C_Å": [2.105, 2.112, 2.119], "mean_distance_from_B_to_its_3_nearest_Si_Å": [1.865, 1.871, 1.877]}, "(0/-1)_above_the_valence_band_eV": [1.331, 1.349, 1.295], "(-1/-2)_between_different_centres_above_the_valence_band_eV": [2.427, 2.416, 2.379]}}, "run_times": ["HSE06 relaxation and search for lower states of the perfect supercell, in the DFT code (400 atoms): 36 s on one H200.", "HSE06 relaxation and search for lower states, in the DFT code, 3 runs (400 atoms): 35 to 49 s each on one H100.", "HSE06 relaxations and searches for lower states under strain of the perfect supercell, in the DFT code, 3 runs (400 atoms): 63 to 113 s each on one H200.", "HSE06 relaxations and searches for lower states under strain of the perfect supercell, in the DFT code (400 atoms): 61 s on one H100.", "HSE06 relaxations and searches for lower states under strain, in the DFT code, 3 runs (400 atoms): 235 to 324 s each on one H100.", "DD-r²SCAN relaxation and search for lower states of the perfect supercell, in the DFT code (400 atoms): 45 s on one H100.", "DD-r²SCAN relaxation and search for lower states, in the DFT code, 3 runs (400 atoms): 51 to 72 s each on one H100.", "r²SCAN relaxation and search for lower states of the perfect supercell, in the DFT code (400 atoms): 122 s on 16 vCPUs (AMD EPYC).", "r²SCAN relaxation and search for lower states, in the DFT code, 3 runs (400 atoms): 255 to 313 s each on 16 vCPUs (AMD EPYC 9755, Intel Xeon 6975P-C)."]}